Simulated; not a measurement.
{"formula": "TaWMn4", "space_group": "P-3m1", "property": "plasma frequency and Fermi velocity", "method": {"name": "r²SCAN", "program": "The DFT code and BoltzTraP2 26.3.1", "known_error": "In our tests on 28 metals, its plasma frequencies missed the measured ones by 13% in the median and were mostly too high, most of all in the magnets Fe and FeSn, at 1.7 and 2.6 times the measured."}, "notes": ["BoltzTraP2 interpolated the bands from 3540 irreducible k-points. The sums over the Fermi surface are at 300 K, without spin–orbit coupling, averaged over magnetic domains. The plasma frequency is Drude's, unscreened. All electrons are taken to have one mean free path λ, which isn't calculated. Correlations that make electrons heavier are left out.", "These are the figures of the magnetic order that is given, and can change much with that order.", "The remaining notes are on the crystal's structure and ground state.", "A non-collinear magnetic order, of which none was calculated, may be lower.", "r²SCAN can give a metal moments that are too large, or that the real one lacks, and can choose the wrong order."], "caution": "The crystal's structure or ground state is in some doubt; see the notes after the results.", "structure": {"cell": {"a": 4.923, "c": 7.877}, "sites": [["Ta", "2d", "1/3", "2/3", 0.0749], ["W", "2d", "1/3", "2/3", 0.4356], ["Mn", "1a", 0, 0, 0], ["Mn", "1b", 0, 0, 0.5], ["Mn", "6i", 0.1726, 0.8274, 0.7476]], "relaxed_in": "r²SCAN", "starting_structure": "a guess, made by putting other elements into another crystal's structure, and relaxing or resizing it with learned potentials"}, "values": {"plasma_frequency_eV": 1.61, "rms_fermi_velocity_1e5_m_per_s": 1.34, "resistivity_times_mean_free_path_1e-16_ohm_m2": 27.8, "lowest_plasma_frequency_eV": 1.44, "highest_plasma_frequency_eV": 1.9, "resistivity_times_mean_free_path_along_best_axis_1e-16_ohm_m2": 21.5, "resistivity_times_mean_free_path_along_worst_axis_1e-16_ohm_m2": 32.5}, "ground_state": {"method": "r²SCAN", "program": "dft", "energy_above_hull_meV_per_atom": 59, "magnetic_order": "antiferromagnetic"}, "notes_on_the_results": {"notes": ["The plasma frequency is 1.44 eV in the ab plane and 1.90 along c, with a root mean square of 1.61. On their own k-mesh, these sums have 0.75 states per eV and atom at the Fermi level.", "The resistivity times λ is 32.5 × 10⁻¹⁶ Ω m² in the ab plane and 21.5 along c, with a harmonic mean of 27.8.", "The remaining notes are on the crystal's structure and ground state.", "In its magnetic order, a distortion strains the crystal by up to 0.8% and shifts atoms by up to 0.06 Å, which is averaged out in the structure that is given."]}, "run_times": {"this_property": ["r²SCAN single point with band energies, 30 runs (24 atoms, 280 k-points, spin-polarised): from 69 s (bands at 70 k-points) to 2.6 min (bands at 272 k-points) on 16 vCPUs, summing to 59 min.", "BoltzTraP2, band interpolation and Boltzmann transport, 4 runs (24 atoms, 28 bands): from 5 s (70 irreducible k-points) to 11 s (1,264 irreducible k-points) on 4 vCPUs (AMD EPYC), summing to 29 s.", "BoltzTraP2, band interpolation and Boltzmann transport (24 atoms, 28 bands, 3,540 irreducible k-points): 42 s on 32 vCPUs (AMD EPYC).", "Together these used 16 vCPU-hours."]}}